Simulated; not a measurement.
{"formula": "Na4SrGe2Se6", "space_group": "C2", "property": "band gap", "method": {"name": "HSE06, without phonons or spin–orbit coupling, but for the values that name the coupling", "program": "dft", "known_error": "In our tests on 150 semiconductors to which it gave 1 to 4 eV, HSE06 missed the measured gap by 0.3 eV on average, and was up to about 1 eV too narrow in ionic ones."}, "notes": ["HSE06's band edges were sought on its k-mesh, at points where the ground state's bands lie at or near their edges, and where its own levels pointed to a narrower gap. So a place that symmetry doesn't fix is usually taken from those bands, and is only rough.", "Coordinates of k are in the reciprocal axes of the conventional cell."], "values": {"band_gap_eV": 3.07, "gap_type": "indirect", "valence_top_at": "zone-boundary point k = (0, 1, 0.5)", "conduction_bottom_at": "near k = (0.63, 0, −0.04)", "least_direct_gap_eV": 3.27, "least_direct_gap_at": "near k = (0.63, 0, −0.04)", "band_gap_with_spin_orbit_eV": 3.05}, "structure": {"cell": {"a": 7.118, "b": 12.289, "c": 7.959, "beta": 107.31}, "sites": [["Na", "2a", 0, 0, 0], ["Na", "2a", 0, 0.3291, 0], ["Na", "2a", 0, 0.6544, 0], ["Na", "2b", 0, 0.1616, 0.5], ["Sr", "2b", 0, 0.4937, 0.5], ["Ge", "4c", 0.0517, 0.8276, 0.6594], ["Se", "4c", 0.2324, 0.8248, 0.2466], ["Se", "4c", 0.2377, 0.9878, 0.752], ["Se", "4c", 0.246, 0.6705, 0.7526]], "relaxed_in": "r²SCAN+rVV10", "starting_structure": "a guess, made by putting other elements into another crystal's structure, and relaxing or resizing it with learned potentials"}, "ground_state": {"method": "r²SCAN+rVV10", "program": "dft", "energy_above_hull_meV_per_atom": 0, "band_gap_eV": 2.55, "magnetic_order": "none"}, "notes_on_the_results": {"notes": ["The gap with spin–orbit coupling is HSE06's, less the 0.02 eV that the coupling takes from the gap in r²SCAN on this structure."]}, "run_times": {"this_property": ["HSE06 single point with band energies (13 atoms, 30 k-points, bands at 8 k-points): 51 s on 16 vCPUs (Intel Xeon).", "r²SCAN single point, 2 runs (13 atoms): 24 s (30 k-points) and 54 s (108 k-points) on 4 vCPUs (Intel Xeon).", "r²SCAN single point with band energies (13 atoms, 30 k-points, bands at 70 k-points): 22 s on 16 vCPUs (Intel Xeon).", "r²SCAN single point with band energies, 2 runs (13 atoms, 30 k-points): 38 s (bands at 15 k-points) and 46 s (bands at 28 k-points) on 4 vCPUs (Intel Xeon).", "r²SCAN+SOC single point with band energies (13 atoms, 30 k-points, with a search for the band edges over many further k-points): 2.5 min on 16 vCPUs (Intel Xeon).", "Together these used 70 vCPU-minutes.", "Of these, the runs added for a study of the band edges with spin–orbit coupling (methods run: r²SCAN, r²SCAN+SOC) used 56 vCPU-minutes.", "A calculation may also rest on runs that weren't added for it."]}}